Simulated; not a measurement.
{"formula": "LiLa3SiS7", "space_group": "P6_3", "property": "effective masses", "method": {"name": "r²SCAN without spin–orbit coupling or phonons, as the bare bands' conductivity masses, averaged over each edge's carriers at 300 K", "program": "The DFT code and BoltzTraP2 26.3.1", "known_error": "In our tests against HSE06 with spin–orbit coupling, r²SCAN's mean masses were 8% off for the electrons of 12 semiconductors and 13% off for the holes of nine, which were mostly too light."}, "notes": ["A carrier's mass is the harmonic mean over directions.", "The distance to the next band is the least at one k-point, among the states within 0.1 eV of the edge.", "The remaining notes are on the crystal's structure and ground state.", "The gap in r²SCAN is typically 20 to 30% too narrow, by our tests."], "values": {"electron_mass_mₑ": 1.1, "electron_masses_by_direction_mₑ": {"in the ab plane": 1.6, "along c": 0.66}, "electron_density_of_states_mass_mₑ": 1.7, "effective_density_of_conduction_states_at_300_K_per_cm3": 5.4e+19, "conduction_bottom_at": "K", "distance_to_the_next_conduction_band_eV": 0.44, "hole_mass_mₑ": 0.84, "hole_masses_by_direction_mₑ": {"in the ab plane": 2.7, "along c": 0.36}, "hole_density_of_states_mass_mₑ": 1.2, "effective_density_of_valence_states_at_300_K_per_cm3": 3.1e+19, "valence_top_at": "Γ", "distance_to_the_next_valence_band_eV": 0.07}, "structure": {"cell": {"a": 10.386, "c": 5.786}, "sites": [["Li", "2a", 0, 0, 0], ["La", "6c", 0.1227, 0.3573, 0.2424], ["Si", "2b", "1/3", "2/3", 0.6564], ["S", "2b", "1/3", "2/3", 0.0187], ["S", "6c", 0.0818, 0.2414, 0.7568], ["S", "6c", 0.1167, 0.5917, 0.5176]], "relaxed_in": "r²SCAN", "starting_structure": "a guess, made by putting other elements into another crystal's structure, and relaxing or resizing it with learned potentials"}, "ground_state": {"method": "r²SCAN", "program": "dft", "energy_above_hull_meV_per_atom": 0, "magnetic_order": "none"}, "run_times": {"this_property": ["r²SCAN single point with band energies, 6 runs (24 atoms, 36 k-points): from 18 s (bands at 16 k-points) to 3.9 min (bands at 145 k-points) on 16 vCPUs, summing to 7.7 min.", "BoltzTraP2, band interpolation and Boltzmann transport (24 atoms, 6 bands, 255 irreducible k-points): 11 s on 4 vCPUs (AMD EPYC).", "Together these used 2.1 vCPU-hours."]}}